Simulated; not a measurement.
{"series": "Ordered monolayers: R = octadecyl; bare W(110); 4.04 molecules per nm²", "what_changes": "the head", "about": "These values are gathered from the members' own records, and the series may have further members that aren't given here. A pair of members is compared in the methods that have both. The methods disagree on it if two put it in opposite orders, each by more than any stated margin, and it's otherwise too close to tell if one is within that margin. Signs are counted likewise. A percentage is null where the mean size is within the margin. Agreement between methods doesn't show that they're right.", "quantities": [{"quantity": "the energy of the equation, per molecule, in eV", "methods_and_checks": ["Plane-wave PAW DFT in VASP 6.6.1, at 0 K with no vibrations. rev-vdW-DF2 relaxed the structures, and r²SCAN+rVV10, optB88-vdW and BEEF-vdW are single points on those. These calculations missed our marks against measured monolayers, as their changes of work function are off by 69 to 87%, mostly too negative, and their energies are unchecked. A second, harder search of 55 random layers found a packing over 0.1 eV lower for 3 of them, by up to 0.3 eV (16%). It moved their changes of work function, which depend strongly on the packing, by about 0.14 eV (12%) on average, and by up to 1.6 eV."], "members": [{"member": "R–COOH → RCOO* + ½ H₂", "rev-vdW-DF2": -3.58, "r²SCAN+rVV10": -3.75, "optB88-vdW": -4.29, "BEEF-vdW": -2.8}, {"member": "R–C≡CH → RCC* + ½ H₂", "rev-vdW-DF2": -5.19, "r²SCAN+rVV10": -5.5, "optB88-vdW": -5.57, "BEEF-vdW": -4.62}, {"member": "R–NH₂ → RNH₂*", "rev-vdW-DF2": -2.61, "r²SCAN+rVV10": -2.74, "optB88-vdW": -3.22, "BEEF-vdW": -1.81}, {"member": "R–OH → RO* + ½ H₂", "rev-vdW-DF2": -3.01, "r²SCAN+rVV10": -3.13, "optB88-vdW": -3.64, "BEEF-vdW": -2.31}, {"member": "R–PO(OH)₂ → RPO₃* + H₂", "rev-vdW-DF2": -4.81, "r²SCAN+rVV10": -5.01, "optB88-vdW": -5.55, "BEEF-vdW": -4.09}, {"member": "R–PO(OH)₂ → RPO₃H* + ½ H₂", "rev-vdW-DF2": -4.18, "r²SCAN+rVV10": -4.38, "optB88-vdW": -4.88, "BEEF-vdW": -3.43}, {"member": "R–SH → RS* + ½ H₂", "rev-vdW-DF2": -3.84, "r²SCAN+rVV10": -4.03, "optB88-vdW": -4.34, "BEEF-vdW": -3.25}, {"member": "R–SO₃H → RSO₃* + ½ H₂", "rev-vdW-DF2": -3.84, "r²SCAN+rVV10": -4.1, "optB88-vdW": -4.53, "BEEF-vdW": -3.11}], "agreement": {"margin": 0.1, "all methods": {"on_each_member's_sign": {"agree": 8, "disagree": 0}, "on_each_pair's_order": {"agree": 25, "disagree": 1, "too_close_to_tell": 2}}, "r²SCAN+rVV10 against rev-vdW-DF2": {"on_each_member's_sign": {"agree": 8, "disagree": 0}, "on_each_pair's_order": {"agree": 27, "disagree": 0, "too_close_to_tell": 1}, "mean_difference": -0.198, "mean_absolute_difference_as_percent_of_the_mean_size": 5.1, "mean_absolute_difference_in_changes_between_members_as_percent_of_their_mean_size": 7.2}, "optB88-vdW against rev-vdW-DF2": {"on_each_member's_sign": {"agree": 8, "disagree": 0}, "on_each_pair's_order": {"agree": 25, "disagree": 0, "too_close_to_tell": 3}, "mean_difference": -0.62, "mean_absolute_difference_as_percent_of_the_mean_size": 16.0, "mean_absolute_difference_in_changes_between_members_as_percent_of_their_mean_size": 13.5}, "BEEF-vdW against rev-vdW-DF2": {"on_each_member's_sign": {"agree": 8, "disagree": 0}, "on_each_pair's_order": {"agree": 27, "disagree": 0, "too_close_to_tell": 1}, "mean_difference": 0.705, "mean_absolute_difference_as_percent_of_the_mean_size": 18.2, "mean_absolute_difference_in_changes_between_members_as_percent_of_their_mean_size": 9.4}}}, {"quantity": "the change of work function, in eV", "methods_and_checks": ["Plane-wave PAW DFT in VASP 6.6.1, at 0 K with no vibrations. rev-vdW-DF2 relaxed the structures, and r²SCAN+rVV10, optB88-vdW and BEEF-vdW are single points on those. These calculations missed our marks against measured monolayers, as their changes of work function are off by 69 to 87%, mostly too negative, and their energies are unchecked. A second, harder search of 55 random layers found a packing over 0.1 eV lower for 3 of them, by up to 0.3 eV (16%). It moved their changes of work function, which depend strongly on the packing, by about 0.14 eV (12%) on average, and by up to 1.6 eV."], "members": [{"member": "R–COOH → RCOO* + ½ H₂", "rev-vdW-DF2": -2.0, "r²SCAN+rVV10": -2.18, "optB88-vdW": -1.96, "BEEF-vdW": -1.92}, {"member": "R–C≡CH → RCC* + ½ H₂", "rev-vdW-DF2": -1.13, "r²SCAN+rVV10": -1.25, "optB88-vdW": -1.07, "BEEF-vdW": -1.04}, {"member": "R–NH₂ → RNH₂*", "rev-vdW-DF2": -2.71, "r²SCAN+rVV10": -2.86, "optB88-vdW": -2.71, "BEEF-vdW": -2.7}, {"member": "R–OH → RO* + ½ H₂", "rev-vdW-DF2": -2.16, "r²SCAN+rVV10": -2.27, "optB88-vdW": -2.14, "BEEF-vdW": -2.1}, {"member": "R–PO(OH)₂ → RPO₃* + H₂", "rev-vdW-DF2": -1.73, "r²SCAN+rVV10": -1.79, "optB88-vdW": -1.66, "BEEF-vdW": -1.58}, {"member": "R–PO(OH)₂ → RPO₃H* + ½ H₂", "rev-vdW-DF2": -2.67, "r²SCAN+rVV10": -2.79, "optB88-vdW": -2.63, "BEEF-vdW": -2.56}, {"member": "R–SH → RS* + ½ H₂", "rev-vdW-DF2": -2.18, "r²SCAN+rVV10": -2.3, "optB88-vdW": -2.13, "BEEF-vdW": -2.08}, {"member": "R–SO₃H → RSO₃* + ½ H₂", "rev-vdW-DF2": -3.32, "r²SCAN+rVV10": -3.46, "optB88-vdW": -3.28, "BEEF-vdW": -3.19}], "agreement": {"margin": 0.3, "all methods": {"on_each_member's_sign": {"agree": 8, "disagree": 0}, "on_each_pair's_order": {"agree": 23, "disagree": 0, "too_close_to_tell": 5}}, "r²SCAN+rVV10 against rev-vdW-DF2": {"on_each_member's_sign": {"agree": 8, "disagree": 0}, "on_each_pair's_order": {"agree": 23, "disagree": 0, "too_close_to_tell": 5}, "mean_difference": -0.125, "mean_absolute_difference_as_percent_of_the_mean_size": 5.6, "mean_absolute_difference_in_changes_between_members_as_percent_of_their_mean_size": 4.9}, "optB88-vdW against rev-vdW-DF2": {"on_each_member's_sign": {"agree": 8, "disagree": 0}, "on_each_pair's_order": {"agree": 23, "disagree": 0, "too_close_to_tell": 5}, "mean_difference": 0.04, "mean_absolute_difference_as_percent_of_the_mean_size": 1.8, "mean_absolute_difference_in_changes_between_members_as_percent_of_their_mean_size": 3.2}, "BEEF-vdW against rev-vdW-DF2": {"on_each_member's_sign": {"agree": 8, "disagree": 0}, "on_each_pair's_order": {"agree": 23, "disagree": 0, "too_close_to_tell": 5}, "mean_difference": 0.0912, "mean_absolute_difference_as_percent_of_the_mean_size": 4.1, "mean_absolute_difference_in_changes_between_members_as_percent_of_their_mean_size": 6.4}}}]}